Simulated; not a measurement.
{"series": "Ideal strengths of C11b MoSi2", "what_changes": "the load", "about": "These values are gathered from the members' own records, and the series may have further members that aren't given here. A pair of members is compared in the methods that have both. The methods disagree on it if two put it in opposite orders, each by more than any stated margin, and it's otherwise too close to tell if one is within that margin. Signs are counted likewise. A percentage is null where the mean size is within the margin. Agreement between methods doesn't show that they're right.", "quantities": [{"quantity": "the peak stress, in GPa", "methods_and_checks": [{"for": ["tension along [0 0 1]", "tension along [1 0 0]", "tension along [1 0 1]", "tension along [1 1 0]", "tension along [1 1 1]"], "about": "The ideal strength is the first peak of the true stress against the engineering strain, along a path that keeps the cell's periodicity and the symmetry that the load leaves. It is an upper bound for a crystal with no defects, and real ones usually fail far below it. Each functional followed its own path in VASP 6.6.1 (a patched build). On the cases calculated so far, the main method missed its check against published measurements, most of them taken from abstracts or at second hand: the limit in tension should be at least the strength of the best whiskers, nanowires and sheets, and was 2.4 times that at the median of 31 axes. But it was over 10% below in 5, mostly fcc metals along [1 1 0], whose measurements are themselves doubtful. Over all, the order was right in 84% of the pairs whose measurements differ by over 30%."}, {"for": ["compression along [0 0 1]", "compression along [1 0 0]", "compression along [1 1 0]", "uniaxial strain normal to (0 0 1)", "uniaxial strain normal to (1 0 0)", "uniaxial strain normal to (1 1 0)", "biaxial tension in (0 0 1)", "biaxial tension in (1 0 0)", "biaxial tension in (1 1 0)", "hydrostatic tension"], "about": "The ideal strength is the first peak of the true stress against the engineering strain, along a path that keeps the cell's periodicity and the symmetry that the load leaves. It is an upper bound for a crystal with no defects, and real ones usually fail far below it. Each functional followed its own path in VASP 6.6.1 (a patched build). Values of this sort haven't been checked against measurements."}, {"for": ["shear on (0 0 1) along [1 0 0]", "shear on (0 0 1) along [1 1 0]", "shear on (0 1 0) along [1 0 0]", "shear on (0 1 1) along [1 0 0]", "shear on (0 1 3) along [1 0 0]", "shear on (1 1 0) along [1 -1 1]"], "about": "The ideal strength is the first peak of the true stress against the engineering strain, along a path that keeps the cell's periodicity and the symmetry that the load leaves. It is an upper bound for a crystal with no defects, and real ones usually fail far below it. Each functional followed its own path in VASP 6.6.1 (a patched build). On the cases calculated so far, the main method missed its check against published measurements, most of them taken from abstracts or at second hand: a crystal's lowest limit in shear differed from the stress at an indenter's first pop-in by 38% (1.9 GPa) at the median of 22 crystals, and was the higher in 12, and the order was right in 83% of the pairs whose measurements differ by over 30%."}], "members": [{"member": "tension along [0 0 1]", "note": "In r²SCAN the path becomes unstable at about 9.9% strain and 31.8 GPa, which is 84% of its highest stress, by a soft phonon at q = (0.5, 0.5, 0). Beyond that the crystal would leave this path. It may fail there, or turn into a less symmetric form that carries more, which wasn't followed.", "r2SCAN": 38.0, "PBEsol": 36.4, "RPBE": 33.4}, {"member": "tension along [1 0 0]", "note": "In r²SCAN the path becomes unstable at about 14.7% strain and 38.8 GPa, which is 96% of its highest stress, by a soft phonon at q = (0.5, 0.5, 0). Beyond that the crystal would leave this path. It may fail there, or turn into a less symmetric form that carries more, which wasn't followed.", "r2SCAN": 40.5, "PBEsol": 36.6, "RPBE": 34.2}, {"member": "tension along [1 0 1]", "note": "In r²SCAN the path becomes unstable at about 11.8% strain and 35.7 GPa, which is 95% of its highest stress, by a soft phonon at q = (0.5, 0.5, 0). Beyond that the crystal would leave this path. It may fail there, or turn into a less symmetric form that carries more, which wasn't followed.", "r2SCAN": 37.5, "PBEsol": 36.4, "RPBE": 33.1}, {"member": "tension along [1 1 0]", "note": "In r²SCAN the path becomes unstable at about 10.8% strain and 32.1 GPa, which is 80% of its highest stress, by a soft phonon at q = (0, 0, 1). Beyond that the crystal would leave this path. It may fail there, or turn into a less symmetric form that carries more, which wasn't followed.", "r2SCAN": 40.4, "PBEsol": 41.5, "RPBE": 36.8}, {"member": "tension along [1 1 1]", "note": "In r²SCAN the path becomes unstable at about 12.1% strain and 37.0 GPa, which is 93% of its highest stress, by a soft phonon at q = (0.5, -0.5, 0). Beyond that the crystal would leave this path. It may fail there, or turn into a less symmetric form that carries more, which wasn't followed.", "r2SCAN": 40.0, "PBEsol": 39.3, "RPBE": 35.5}, {"member": "compression along [0 0 1]", "note": "In r²SCAN the path becomes unstable at about 16.6% strain and 136.1 GPa, which is 32% of its highest stress, by a soft phonon at q = (0.5, 0, 0.5). Beyond that the crystal would leave this path. It may fail there, or turn into a less symmetric form that carries more, which wasn't followed. In r²SCAN there is no peak. The stress hadn't clearly fallen at a strain of 30.0%, where the path was ended. Its highest was 419.2 GPa. In PBEsol there is no peak. The stress hadn't clearly fallen at a strain of 30.0%, where the path was ended. Its highest was 420.4 GPa. In RPBE there is no peak. The stress hadn't clearly fallen at a strain of 30.0%, where the path was ended. Its highest was 391.7 GPa."}, {"member": "compression along [1 0 0]", "note": "In r²SCAN the path becomes unstable at about 10.8% strain and 45.8 GPa, which is 80% of its highest stress, by a soft phonon at q = (0.5, 0.5, 0). Beyond that the crystal would leave this path. It may fail there, or turn into a less symmetric form that carries more, which wasn't followed.", "r2SCAN": 57.1, "PBEsol": 53.2, "RPBE": 50.5}, {"member": "compression along [1 1 0]", "note": "In r²SCAN the path becomes unstable at about 14.3% strain and 84.7 GPa, which is 89% of its highest stress, by a soft phonon at q = (0.5, 0.5, 0). Beyond that the crystal would leave this path. It may fail there, or turn into a less symmetric form that carries more, which wasn't followed.", "r2SCAN": 94.7, "PBEsol": 90.1, "RPBE": 83.8}, {"member": "shear on (0 0 1) along [1 0 0]", "r2SCAN": 37.0, "PBEsol": 36.4, "RPBE": 33.0}, {"member": "shear on (0 0 1) along [1 1 0]", "r2SCAN": 36.5, "PBEsol": 35.3, "RPBE": 32.1}, {"member": "shear on (0 1 0) along [1 0 0]", "note": "In r²SCAN the path becomes unstable at about 14.4% strain and 25.9 GPa, which is 74% of its highest stress, by a soft phonon at q = (0, 0, 1). Beyond that the crystal would leave this path. It may fail there, or turn into a less symmetric form that carries more, which wasn't followed.", "r2SCAN": 35.2, "PBEsol": 35.3, "RPBE": 31.7}, {"member": "shear on (0 1 1) along [1 0 0]", "note": "In r²SCAN the path becomes unstable at about 16.8% strain and 27.3 GPa, which is 98% of its highest stress, by a soft phonon at q = (0, 0.5, 0.5). Beyond that the crystal would leave this path. It may fail there, or turn into a less symmetric form that carries more, which wasn't followed.", "r2SCAN": 27.9, "PBEsol": 27.6, "RPBE": 24.7}, {"member": "shear on (0 1 3) along [1 0 0]", "r2SCAN": 30.4, "PBEsol": 29.4, "RPBE": 26.5}, {"member": "shear on (1 1 0) along [1 -1 1]", "r2SCAN": 31.3, "PBEsol": 29.6, "RPBE": 27.3}, {"member": "uniaxial strain normal to (0 0 1)", "note": "In r²SCAN the path becomes unstable at about 10.9% strain and 34.1 GPa, which is 90% of its highest stress, by a soft phonon at q = (0.5, 0.5, 0). Beyond that the crystal would leave this path. It may fail there, or turn into a less symmetric form that carries more, which wasn't followed.", "r2SCAN": 37.9, "PBEsol": 37.3, "RPBE": 33.9}, {"member": "uniaxial strain normal to (1 0 0)", "note": "In r²SCAN the path becomes unstable at about 16.4% strain and 42.3 GPa, which is 93% of its highest stress, by a soft phonon at q = (0.5, 0.5, 0). Beyond that the crystal would leave this path. It may fail there, or turn into a less symmetric form that carries more, which wasn't followed.", "r2SCAN": 45.5, "PBEsol": 43.0, "RPBE": 39.1}, {"member": "uniaxial strain normal to (1 1 0)", "note": "In r²SCAN the path becomes unstable at about 11.0% strain and 32.7 GPa, which is 81% of its highest stress, by a soft phonon at q = (0, 0, 1). Beyond that the crystal would leave this path. It may fail there, or turn into a less symmetric form that carries more, which wasn't followed.", "r2SCAN": 40.3, "PBEsol": 41.2, "RPBE": 36.6}, {"member": "biaxial tension in (0 0 1)", "r2SCAN": 34.2, "PBEsol": 35.4, "RPBE": 31.3}, {"member": "biaxial tension in (1 0 0)", "note": "In r²SCAN the path becomes unstable at about 8.9% strain and 29.3 GPa, which is 92% of its highest stress, by a soft phonon at q = (0.5, 0, 0.5). Beyond that the crystal would leave this path. It may fail there, or turn into a less symmetric form that carries more, which wasn't followed.", "r2SCAN": 31.8, "PBEsol": 30.6, "RPBE": 28.0}, {"member": "biaxial tension in (1 1 0)", "note": "In r²SCAN the path becomes unstable at about 8.6% strain and 29.6 GPa, which is 86% of its highest stress, by a soft phonon at q = (0, 0, 1). Beyond that the crystal would leave this path. It may fail there, or turn into a less symmetric form that carries more, which wasn't followed.", "r2SCAN": 34.6, "PBEsol": 34.5, "RPBE": 30.9}, {"member": "hydrostatic tension", "r2SCAN": 32.7, "PBEsol": 33.5, "RPBE": 29.7}], "agreement": {"margin": 0.2, "all methods": {"on_each_member's_sign": {"agree": 20, "disagree": 0}, "on_each_pair's_order": {"agree": 173, "disagree": 3, "too_close_to_tell": 14}}, "PBEsol against r2SCAN": {"on_each_member's_sign": {"agree": 20, "disagree": 0}, "on_each_pair's_order": {"agree": 173, "disagree": 3, "too_close_to_tell": 14}, "mean_difference": -1.05, "mean_absolute_difference_as_percent_of_the_mean_size": 3.6, "mean_absolute_difference_in_changes_between_members_as_percent_of_their_mean_size": 15.8}, "RPBE against r2SCAN": {"on_each_member's_sign": {"agree": 20, "disagree": 0}, "on_each_pair's_order": {"agree": 183, "disagree": 2, "too_close_to_tell": 5}, "mean_difference": -4.57, "mean_absolute_difference_as_percent_of_the_mean_size": 11.4, "mean_absolute_difference_in_changes_between_members_as_percent_of_their_mean_size": 14.4}}}, {"quantity": "the strain at the peak, in per cent", "methods_and_checks": [{"for": ["tension along [0 0 1]", "tension along [1 0 0]", "tension along [1 0 1]", "tension along [1 1 0]", "tension along [1 1 1]"], "about": "The ideal strength is the first peak of the true stress against the engineering strain, along a path that keeps the cell's periodicity and the symmetry that the load leaves. It is an upper bound for a crystal with no defects, and real ones usually fail far below it. Each functional followed its own path in VASP 6.6.1 (a patched build). On the cases calculated so far, the main method missed its check against published measurements, most of them taken from abstracts or at second hand: the limit in tension should be at least the strength of the best whiskers, nanowires and sheets, and was 2.4 times that at the median of 31 axes. But it was over 10% below in 5, mostly fcc metals along [1 1 0], whose measurements are themselves doubtful. Over all, the order was right in 84% of the pairs whose measurements differ by over 30%."}, {"for": ["compression along [0 0 1]", "compression along [1 0 0]", "compression along [1 1 0]", "uniaxial strain normal to (0 0 1)", "uniaxial strain normal to (1 0 0)", "uniaxial strain normal to (1 1 0)", "biaxial tension in (0 0 1)", "biaxial tension in (1 0 0)", "biaxial tension in (1 1 0)", "hydrostatic tension"], "about": "The ideal strength is the first peak of the true stress against the engineering strain, along a path that keeps the cell's periodicity and the symmetry that the load leaves. It is an upper bound for a crystal with no defects, and real ones usually fail far below it. Each functional followed its own path in VASP 6.6.1 (a patched build). Values of this sort haven't been checked against measurements."}, {"for": ["shear on (0 0 1) along [1 0 0]", "shear on (0 0 1) along [1 1 0]", "shear on (0 1 0) along [1 0 0]", "shear on (0 1 1) along [1 0 0]", "shear on (0 1 3) along [1 0 0]", "shear on (1 1 0) along [1 -1 1]"], "about": "The ideal strength is the first peak of the true stress against the engineering strain, along a path that keeps the cell's periodicity and the symmetry that the load leaves. It is an upper bound for a crystal with no defects, and real ones usually fail far below it. Each functional followed its own path in VASP 6.6.1 (a patched build). On the cases calculated so far, the main method missed its check against published measurements, most of them taken from abstracts or at second hand: a crystal's lowest limit in shear differed from the stress at an indenter's first pop-in by 38% (1.9 GPa) at the median of 22 crystals, and was the higher in 12, and the order was right in 83% of the pairs whose measurements differ by over 30%."}], "members": [{"member": "tension along [0 0 1]", "note": "In r²SCAN the path becomes unstable at about 9.9% strain and 31.8 GPa, which is 84% of its highest stress, by a soft phonon at q = (0.5, 0.5, 0). Beyond that the crystal would leave this path. It may fail there, or turn into a less symmetric form that carries more, which wasn't followed.", "r2SCAN": 17.5, "PBEsol": 17.5, "RPBE": 17.5}, {"member": "tension along [1 0 0]", "note": "In r²SCAN the path becomes unstable at about 14.7% strain and 38.8 GPa, which is 96% of its highest stress, by a soft phonon at q = (0.5, 0.5, 0). Beyond that the crystal would leave this path. It may fail there, or turn into a less symmetric form that carries more, which wasn't followed.", "r2SCAN": 16.4, "PBEsol": 15.0, "RPBE": 15.0}, {"member": "tension along [1 0 1]", "note": "In r²SCAN the path becomes unstable at about 11.8% strain and 35.7 GPa, which is 95% of its highest stress, by a soft phonon at q = (0.5, 0.5, 0). Beyond that the crystal would leave this path. It may fail there, or turn into a less symmetric form that carries more, which wasn't followed.", "r2SCAN": 15.0, "PBEsol": 15.0, "RPBE": 15.0}, {"member": "tension along [1 1 0]", "note": "In r²SCAN the path becomes unstable at about 10.8% strain and 32.1 GPa, which is 80% of its highest stress, by a soft phonon at q = (0, 0, 1). Beyond that the crystal would leave this path. It may fail there, or turn into a less symmetric form that carries more, which wasn't followed.", "r2SCAN": 22.5, "PBEsol": 22.5, "RPBE": 22.5}, {"member": "tension along [1 1 1]", "note": "In r²SCAN the path becomes unstable at about 12.1% strain and 37.0 GPa, which is 93% of its highest stress, by a soft phonon at q = (0.5, -0.5, 0). Beyond that the crystal would leave this path. It may fail there, or turn into a less symmetric form that carries more, which wasn't followed.", "r2SCAN": 16.3, "PBEsol": 17.5, "RPBE": 16.8}, {"member": "compression along [0 0 1]", "note": "In r²SCAN the path becomes unstable at about 16.6% strain and 136.1 GPa, which is 32% of its highest stress, by a soft phonon at q = (0.5, 0, 0.5). Beyond that the crystal would leave this path. It may fail there, or turn into a less symmetric form that carries more, which wasn't followed. In r²SCAN there is no peak. The stress hadn't clearly fallen at a strain of 30.0%, where the path was ended. Its highest was 419.2 GPa. In PBEsol there is no peak. The stress hadn't clearly fallen at a strain of 30.0%, where the path was ended. Its highest was 420.4 GPa. In RPBE there is no peak. The stress hadn't clearly fallen at a strain of 30.0%, where the path was ended. Its highest was 391.7 GPa."}, {"member": "compression along [1 0 0]", "note": "In r²SCAN the path becomes unstable at about 10.8% strain and 45.8 GPa, which is 80% of its highest stress, by a soft phonon at q = (0.5, 0.5, 0). Beyond that the crystal would leave this path. It may fail there, or turn into a less symmetric form that carries more, which wasn't followed.", "r2SCAN": 15.1, "PBEsol": 14.7, "RPBE": 15.0}, {"member": "compression along [1 1 0]", "note": "In r²SCAN the path becomes unstable at about 14.3% strain and 84.7 GPa, which is 89% of its highest stress, by a soft phonon at q = (0.5, 0.5, 0). Beyond that the crystal would leave this path. It may fail there, or turn into a less symmetric form that carries more, which wasn't followed.", "r2SCAN": 18.0, "PBEsol": 17.2, "RPBE": 17.2}, {"member": "shear on (0 0 1) along [1 0 0]", "r2SCAN": 23.9, "PBEsol": 24.5, "RPBE": 23.4}, {"member": "shear on (0 0 1) along [1 1 0]", "r2SCAN": 24.5, "PBEsol": 24.5, "RPBE": 24.5}, {"member": "shear on (0 1 0) along [1 0 0]", "note": "In r²SCAN the path becomes unstable at about 14.4% strain and 25.9 GPa, which is 74% of its highest stress, by a soft phonon at q = (0, 0, 1). Beyond that the crystal would leave this path. It may fail there, or turn into a less symmetric form that carries more, which wasn't followed.", "r2SCAN": 28.0, "PBEsol": 28.0, "RPBE": 28.0}, {"member": "shear on (0 1 1) along [1 0 0]", "note": "In r²SCAN the path becomes unstable at about 16.8% strain and 27.3 GPa, which is 98% of its highest stress, by a soft phonon at q = (0, 0.5, 0.5). Beyond that the crystal would leave this path. It may fail there, or turn into a less symmetric form that carries more, which wasn't followed.", "r2SCAN": 17.5, "PBEsol": 18.5, "RPBE": 17.5}, {"member": "shear on (0 1 3) along [1 0 0]", "r2SCAN": 20.0, "PBEsol": 21.0, "RPBE": 19.7}, {"member": "shear on (1 1 0) along [1 -1 1]", "r2SCAN": 24.5, "PBEsol": 24.5, "RPBE": 24.5}, {"member": "uniaxial strain normal to (0 0 1)", "note": "In r²SCAN the path becomes unstable at about 10.9% strain and 34.1 GPa, which is 90% of its highest stress, by a soft phonon at q = (0.5, 0.5, 0). Beyond that the crystal would leave this path. It may fail there, or turn into a less symmetric form that carries more, which wasn't followed.", "r2SCAN": 18.0, "PBEsol": 18.0, "RPBE": 18.0}, {"member": "uniaxial strain normal to (1 0 0)", "note": "In r²SCAN the path becomes unstable at about 16.4% strain and 42.3 GPa, which is 93% of its highest stress, by a soft phonon at q = (0.5, 0.5, 0). Beyond that the crystal would leave this path. It may fail there, or turn into a less symmetric form that carries more, which wasn't followed.", "r2SCAN": 21.0, "PBEsol": 21.0, "RPBE": 21.0}, {"member": "uniaxial strain normal to (1 1 0)", "note": "In r²SCAN the path becomes unstable at about 11.0% strain and 32.7 GPa, which is 81% of its highest stress, by a soft phonon at q = (0, 0, 1). Beyond that the crystal would leave this path. It may fail there, or turn into a less symmetric form that carries more, which wasn't followed.", "r2SCAN": 21.0, "PBEsol": 21.0, "RPBE": 21.0}, {"member": "biaxial tension in (0 0 1)", "r2SCAN": 14.0, "PBEsol": 16.0, "RPBE": 14.0}, {"member": "biaxial tension in (1 0 0)", "note": "In r²SCAN the path becomes unstable at about 8.9% strain and 29.3 GPa, which is 92% of its highest stress, by a soft phonon at q = (0.5, 0, 0.5). Beyond that the crystal would leave this path. It may fail there, or turn into a less symmetric form that carries more, which wasn't followed.", "r2SCAN": 12.0, "PBEsol": 12.0, "RPBE": 12.0}, {"member": "biaxial tension in (1 1 0)", "note": "In r²SCAN the path becomes unstable at about 8.6% strain and 29.6 GPa, which is 86% of its highest stress, by a soft phonon at q = (0, 0, 1). Beyond that the crystal would leave this path. It may fail there, or turn into a less symmetric form that carries more, which wasn't followed.", "r2SCAN": 14.0, "PBEsol": 14.0, "RPBE": 14.0}, {"member": "hydrostatic tension", "r2SCAN": 12.0, "PBEsol": 12.0, "RPBE": 12.0}], "agreement": {"margin": 2.0, "all methods": {"on_each_member's_sign": {"agree": 20, "disagree": 0}, "on_each_pair's_order": {"agree": 140, "disagree": 0, "too_close_to_tell": 50}}, "PBEsol against r2SCAN": {"on_each_member's_sign": {"agree": 20, "disagree": 0}, "on_each_pair's_order": {"agree": 140, "disagree": 0, "too_close_to_tell": 50}, "mean_difference": 0.16, "mean_absolute_difference_as_percent_of_the_mean_size": 2.3, "mean_absolute_difference_in_changes_between_members_as_percent_of_their_mean_size": 14.0}, "RPBE against r2SCAN": {"on_each_member's_sign": {"agree": 20, "disagree": 0}, "on_each_pair's_order": {"agree": 145, "disagree": 0, "too_close_to_tell": 45}, "mean_difference": -0.13, "mean_absolute_difference_as_percent_of_the_mean_size": 1.0, "mean_absolute_difference_in_changes_between_members_as_percent_of_their_mean_size": 6.3}}}]}